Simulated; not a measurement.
{"formula": "Sn7Cl2F12", "space_group": "P-6", "property": "Bader charges", "method": {"name": "r²SCAN, with Bader's analysis of the density", "program": "our DFT code", "known_error": "In our tests on over 100 crystals, our DFT code's and VASP's mean charges of an element differed by 0.01 e in the median, and by about 0.3 e at most, in perchlorates, where our DFT code's match a calculation with all the electrons."}, "notes": ["Sites are numbered by element in the order of the structure's list, and are given only where an element's atoms differ by 0.05 e or more.", "A Bader charge is not an oxidation state: in a salt it's usually smaller, and in an alloy it also counts how the atoms share the space.", "Our own script averages the atoms' charges, and gives any maximum of the density on a bond between two like atoms of a non-metal or metalloid to those atoms.", "The values leave out spin–orbit coupling.", "The remaining notes are on the crystal's structure and ground state.", "The gap of a halide in r²SCAN is typically 25 to 35% too narrow, by our tests."], "structure": {"cell": {"a": 10.297, "c": 4.003}, "sites": [["Sn", "1a", 0, 0, 0], ["Sn", "3j", 0.4228, 0.1018, 0], ["Sn", "3k", 0.1316, 0.7404, 0.5], ["Cl", "1c", "1/3", "2/3", 0], ["Cl", "1f", "2/3", "1/3", 0.5], ["F", "3j", 0.1176, 0.2906, 0], ["F", "3j", 0.453, 0.4234, 0], ["F", "3k", 0.0265, 0.3905, 0.5], ["F", "3k", 0.1727, 0.1462, 0.5]], "relaxed_in": "r²SCAN", "starting_structure": "a guess, made by putting other elements into another crystal's structure, and relaxing or resizing it with learned potentials"}, "values": {"mean_charges_e": {"Sn": 1.61, "Cl": -0.75, "F": -0.81}, "charges_of_unlike_sites_e": {"Sn1": 1.66, "Sn2": 1.58, "Sn3": 1.62}, "mean_basin_volumes_Å3": {"Sn": 20.3, "Cl": 28.7, "F": 14.0}}, "ground_state": {"method": "r²SCAN", "program": "our DFT code", "energy_above_hull_meV_per_atom": 68, "magnetic_order": "none"}, "run_times": {"this_property": ["Our DFT code, r²SCAN single point with Bader charges (21 atoms, 144 k-points): 57 s on 4 vCPUs (Intel Xeon)."]}}